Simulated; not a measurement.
{"formula": "Sc3PdGa5", "space_group": "P-62m", "property": "plasma frequency and Fermi velocity", "method": {"name": "r²SCAN", "program": "The DFT code and BoltzTraP2 26.3.1", "known_error": "In our tests on 28 metals, its plasma frequencies missed the measured ones by 13% in the median and were mostly too high, most of all in the magnets Fe and FeSn, at 1.7 and 2.6 times the measured."}, "notes": ["BoltzTraP2 interpolated the bands from 288 irreducible k-points. The sums over the Fermi surface are at 300 K, without spin–orbit coupling. The plasma frequency is Drude's, unscreened. All electrons are taken to have one mean free path λ, which isn't calculated. Correlations that make electrons heavier are left out."], "values": {"plasma_frequency_eV": 2.59, "rms_fermi_velocity_1e5_m_per_s": 4.18, "resistivity_times_mean_free_path_1e-16_ohm_m2": 32.1, "lowest_plasma_frequency_eV": 2.32, "highest_plasma_frequency_eV": 3.07, "resistivity_times_mean_free_path_along_best_axis_1e-16_ohm_m2": 22.2, "resistivity_times_mean_free_path_along_worst_axis_1e-16_ohm_m2": 41.3}, "structure": {"cell": {"a": 6.622, "c": 4.113}, "sites": [["Sc", "3f", 0.4237, 0, 0], ["Pd", "1a", 0, 0, 0], ["Ga", "2d", "1/3", "2/3", 0.5], ["Ga", "3g", 0.7544, 0, 0.5]], "relaxed_in": "r²SCAN", "starting_structure": "a guess, made by putting other elements into another crystal's structure, and relaxing or resizing it with learned potentials"}, "ground_state": {"method": "r²SCAN", "program": "dft", "energy_above_hull_meV_per_atom": 0, "magnetic_order": "none"}, "notes_on_the_results": {"notes": ["The plasma frequency is 2.32 eV in the ab plane and 3.07 along c, with a root mean square of 2.59. On their own k-mesh, these sums have 0.26 states per eV and atom at the Fermi level.", "The resistivity times λ is 41.3 × 10⁻¹⁶ Ω m² in the ab plane and 22.2 along c, with a harmonic mean of 32.1."]}, "run_times": {"this_property": ["r²SCAN single point with band energies, 2 runs (9 atoms, 360 k-points): 19 s (bands at 48 k-points) and 28 s (bands at 126 k-points) on 4 vCPUs (AMD EPYC).", "r²SCAN single point with band energies, 3 runs (9 atoms, 360 k-points): from 16 s (bands at 288 k-points) to 23 s (bands at 320 k-points) on 16 vCPUs (AMD EPYC), summing to 58 s.", "BoltzTraP2, band interpolation and Boltzmann transport, 3 runs (9 atoms, 5 bands): from 4 s (48 irreducible k-points) to 5 s (126 irreducible k-points) on 4 vCPUs (Intel Xeon), summing to 13 s.", "Together these used 19 vCPU-minutes."]}}